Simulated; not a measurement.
{"reaction": "Mo((CH3)3CN)2Cl2 + H2 → MoH((CH3)3CNH)((CH3)3CN)Cl2", "what": "Addition in the gas: the H–H bond of H2 adds across Mo=(CH3)3CN, with H going to Mo.", "abbreviations": {"(CH3)3CN": "tert-butylimido, bound by N"}, "about": "One reaction of two uncharged molecules in the gas. The first is a precursor for atomic layer or chemical vapour deposition, a fragment of one or the product of its earlier exchanges, and the other a co-reactant, etchant, by-product or radical that it may meet. Such reactions run where doses overlap, and are only analogues of those on a surface. The reaction was listed by rule, so the same pair may react faster in another way, and its molecules may never have been made. Each is taken as a monomer, though some, such as BH3 and many of Al's, dimerise. Formulas show which atoms are joined, and no multiple bonds.", "method": {"program": "PySCF 2.15.1, in Gaussian basis sets with density fitting. Elements beyond Kr have scalar-relativistic core potentials, and lighter ones no relativity.", "search": "The learned potential OrbMol-v2 searched each molecule's shapes, conformers and spins. It sought the path from random guesses with the bonds half made, and by drawing the free molecules together, and followed each saddle down on both sides. Isomers of one complex are taken to interconvert freely.", "structures": "The lowest few forms of each molecule and the lowest path's saddles were relaxed in ωB97X-D3(BJ), in def2-TZVP with def2-SVP on C and H. So were that path's intermediates, and the reactants' complex and the deepest one where the potential binds them by over 34 kJ/mol, in one whole spin. That functional also gave the harmonic vibrations (by finite differences), the dipoles, the Mayer bond orders and the Hirshfeld charges, whose free atoms are spherical, spin-restricted Hartree–Fock ones.", "energies": "Single points on those structures in def2-TZVPD, with no counterpoise correction. ωB97M-V is the main method, and each molecule has the spin that is lowest in it. Open shells are unrestricted, and so is a singlet saddle, pair's complex or molecule with a partly filled d shell, where ωB97X-D3(BJ) finds that lower. Those states were tested for stability only in that functional, from which the others start. The d⁰ molecules of Cr, Ru and Os were tested too, unless a doubt says otherwise, but are taken as open shells only where all four functionals prefer that by 8 kJ/mol or more, since exact exchange favours it. Other singlet molecules are restricted and untested. r²SCAN has no exact exchange, and usually puts barriers too low. Spin–orbit coupling is left out, but for the levels of free O, OH and halogen atoms, which are from separate first-order PBE0 runs in our DFT code.", "thermal_terms": "Ideal gases at 1 bar, of rigid rotors with unscaled harmonic vibrations, each in one conformer. The entropy of modes under about 100 cm⁻¹ is damped by Grimme's formula. All the methods share these terms.", "rates": "Transition-state theory from the free reactants over each saddle, with Eckart's tunnelling. That is in series with their meeting, as hard spheres 5 Å across, and with the products' parting, by detailed balance with such a meeting (or for a single product, with its falling apart at kT/h). They're forward rates, in the limit of high pressure, with any complex in a steady state. An error of 10 kJ/mol changes one eightfold at 300 °C. The shared entropies' error can be tenfold too, and isn't in the spread."}, "known_errors": ["Against measurements on small molecules, ωB97M-V missed three of our five marks. Its reaction enthalpies are off by 7 kJ/mol on average (8%) in 27 cases with no transition metal, which passed, and by 20 (24%) in 14 with one, which missed. Its 16 rates of abstraction are off threefold on average, which passed. Its 12 other rates are off twentyfold, and their changes between like cases by 106%, which missed. The worst are its only two of transition metals: Ti(NMe2)4 with NH3 is ten million times too slow, for no known reason, and Fe(CO)4 with H2, which changes spin, 20,000 times too fast. Its 20 activation energies are off by 7 kJ/mol (42%), which missed. In that order CCSD(T), which lacks that Ti case, is off by 6%, 16%, elevenfold, eightfold and 21%. Four more cases have no calculated rate. Nearly all the rates are of silanes and germanes, and none is of Mo, W, Ru, Rh or Ir, nor of an exchange between centres, a silylation, an addition to an oxo or a transfer of O.", "In 47 random cases with a rate, most of them small, a separate search from other random starts gave one over ten times higher in 1 (2%), by 300,000 times, and over ten times lower in 2.", "DFT refines only the potential's lowest saddle for a stage, unless that fails. "], "molecules": {"Mo((CH3)3CN)2Cl2": {"spin": "singlet", "charges_e": ["Mo +0.70"], "dipole_D": 4.98, "symmetry_number": 2}, "H2": {"spin": "singlet", "reacting_bonds": ["H–H 0.76 Å, order 1.00"], "dipole_D": 0.0, "symmetry_number": 2}, "MoH((CH3)3CNH)((CH3)3CN)Cl2": {"spin": "singlet", "reacting_bonds": ["Mo–H 1.68 Å, order 0.89", "H–N 1.01 Å, order 0.96"], "charges_e": ["Mo +0.66"], "dipole_D": 6.36, "symmetry_number": 1}}, "the_parted_bond_in_the_product": "H–H 3.00 Å, order 0.00", "reaction_enthalpy_at_298_K_kJ_mol": {"ωB97M-V": 6.0, "PW6B95-D3(BJ)": 17.1, "PBE0-D3(BJ)": 9.3, "r²SCAN-D4": 19.3, "range": "13.3 kJ/mol, 103% of their mean size", "signs": "agree"}, "of_which_zero_point_kJ_mol": 25.7, "reaction_entropy_at_298_K_J_mol_K": -115.2, "ωB97M-V_reaction_free_energy_at_1_bar_kJ_mol": {"100 °C": 49.0, "200 °C": 60.9, "300 °C": 72.9, "400 °C": 84.9}, "paths": [{"whole_spin": "singlet", "tries": 176, "path": "The lowest found. A lower one may exist.", "stages": [{"saddle_between": "the reactants' complex and the product, by descents on the potential, whose saddle is like this one", "imaginary_mode_cm-1": "1537i", "enthalpy_over_the_free_reactants_at_298_K_kJ_mol": {"ωB97M-V": 143.6, "PW6B95-D3(BJ)": 147.0, "PBE0-D3(BJ)": 133.2, "r²SCAN-D4": 137.1, "range": "13.8 kJ/mol, 10% of their mean size", "signs": "agree"}, "of_which_zero_point_kJ_mol": 11.2, "entropy_at_298_K_J_mol_K": -118.2, "parting": ["H–H 1.15 Å, order 0.32"], "forming": ["Mo–H 1.78 Å, order 0.66", "H–N 1.33 Å, order 0.35"], "other_bonds_between_the_two": ["Mo–H 1.80 Å, order 0.32"], "charge_on_the_first_reactants_atoms_e": -0.05, "structure_Å": "Mo 0.00 0.00 0.00; C -1.24 3.85 -0.93; H -1.24 4.93 -0.71; H -2.27 3.53 -1.14; H -0.64 3.69 -1.84; C -0.66 3.07 0.25; C -1.53 3.26 1.51; H -2.56 2.93 1.32; H -1.12 2.67 2.34; H -1.54 4.32 1.79; C 0.79 3.48 0.52; H 1.42 3.31 -0.36; H 0.84 4.55 0.78; H 1.20 2.90 1.36; N -0.75 1.64 -0.05; C 3.31 -1.47 1.23; H 4.31 -1.57 1.67; H 3.34 -1.81 0.19; H 2.61 -2.11 1.79; C 2.85 0.00 1.30; C 2.75 0.47 2.75; H 2.03 -0.14 3.31; H 2.42 1.52 2.80; H 3.73 0.40 3.24; C 3.77 0.90 0.47; H 4.79 0.86 0.87; H 3.42 1.95 0.51; H 3.79 0.58 -0.58; N 1.52 0.06 0.72; Cl -0.47 -1.75 -1.52; Cl -1.17 -1.25 1.57; H 0.63 0.55 -1.57; H -0.05 1.38 -1.15"}]}], "rates": {"°C": [100, 200, 300, 400], "log10_rate_constant_cm3_per_molecule_and_s": {"ωB97M-V": [-31.8, -27.9, -25.2, -23.2], "PW6B95-D3(BJ)": [-32.3, -28.2, -25.5, -23.5], "PBE0-D3(BJ)": [-30.4, -26.7, -24.2, -22.4], "r²SCAN-D4": [-30.9, -27.1, -24.6, -22.7], "range": [1.9, 1.5, 1.3, 1.1]}, "ωB97M-V_log10_chance_per_collision": [-23.0, -19.1, -16.5, -14.6], "ωB97M-V_limited_at_300_°C_by": "a saddle", "ωB97M-V_tunnelling_factor_at_the_highest_saddle": [8.0, 3.0, 2.0, 1.6]}, "doubts": ["A single product has to lose its energy in collisions, so at a reactor's low pressure the rate can be far lower, or the product may fall apart in another way."], "run_times": ["search over shapes, conformers and spins, with the learned potential OrbMol-v2, 2 runs (31 to 33 atoms): 95 to 137 s each on 16 vCPUs (AMD EPYC, Intel Xeon).", "ωB97X-D3(BJ) relaxations and vibrations, and single points in four functionals, in PySCF, 2 runs (31 to 33 atoms): 3,933 to 6,430 s each on 16 vCPUs (AMD EPYC).", "search over shapes, conformers and spins, with the learned potential OrbMol-v2 (2 atoms): 12 s on 4 vCPUs (Intel Xeon).", "ωB97X-D3(BJ) relaxations and vibrations, and single points in four functionals, in PySCF (2 atoms): 8 s on 4 vCPUs (AMD EPYC).", "search for a reaction's path, with the learned potential OrbMol-v2, 2 runs (33 atoms): 1,179 to 1,766 s each on 16 vCPUs (AMD EPYC, Intel Xeon).", "ωB97X-D3(BJ) saddle search and vibrations, and single points in four functionals, in PySCF (33 atoms): 5,030 s on 16 vCPUs (Intel Xeon)."]}